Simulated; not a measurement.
{"series": "Guests at the Σ13 (510)[001] symmetric tilt boundary of Cu (fcc)", "what_changes": "the guest", "about": "These values are gathered from the members' own records, and the series may have further members that aren't given here. A pair of members is compared in the methods that have both. The methods disagree on it if two put it in opposite orders, each by more than any stated margin, and it's otherwise too close to tell if one is within that margin. Signs are counted likewise. A percentage is null where the mean size is within the margin. Agreement between methods doesn't show that they're right.", "quantities": [{"quantity": "segregation energy, in eV: the guest's lowest form at the boundary less its lowest in the bulk, so negative where it's bound", "methods_and_checks": [{"for": ["H", "C", "N", "O", "Mg", "Al", "Si", "P", "S", "Cl", "Ti", "Ni", "Zn", "Zr", "Ru", "Pd", "Ag", "In", "Ta"], "about": "r²SCAN relaxations, from a learned potential's search, with the other methods as single points on those structures, scaled to their own lattices. They're at 0 K, with one guest in a small periodic cell. In our tests on 14 cases in metals, twice the area moved the lowest segregation energy by 0.04 eV on average (6% of the mean size, and at most 0.20 eV), and the change in the work of separation by 0.05 eV on average (5% of the mean size, and at most 0.39 eV). Harder searches on other potentials found a form over 0.05 eV lower, in the bulk or at the boundary, in none of 40 random cases, and on the faces in 1 of 40. This sort missed its lab check, of segregation energies in metals. Differences between guests' enthalpies in one metal were off by 0.43 eV, or 139% of their measured size. The median of three of our higher-energy boundaries stood for a polycrystal. Ours is the lowest site's energy at 0 K, while a measurement is made hot, and averages over many sites."}, {"for": ["Mn", "Co"], "about": "r²SCAN relaxations, from a learned potential's search, with the other methods as single points on those structures, scaled to their own lattices. They're at 0 K, with one guest in a small periodic cell. In our tests on 14 cases in metals, twice the area moved the lowest segregation energy by 0.04 eV on average (6% of the mean size, and at most 0.20 eV), and the change in the work of separation by 0.05 eV on average (5% of the mean size, and at most 0.39 eV). Harder searches on other potentials found a form over 0.05 eV lower, in the bulk or at the boundary, in none of 40 random cases, and on the faces in 1 of 40. This sort missed its lab check, of segregation energies in metals. Differences between guests' enthalpies in one metal were off by 0.43 eV, or 139% of their measured size. The median of three of our higher-energy boundaries stood for a polycrystal. Ours is the lowest site's energy at 0 K, while a measurement is made hot, and averages over many sites."}], "members": [{"member": "H", "r²SCAN": -0.29, "PBEsol": -0.28, "RPBE": -0.23}, {"member": "C", "r²SCAN": -1.01, "PBEsol": -0.98, "RPBE": -0.75}, {"member": "N", "r²SCAN": -1.08, "PBEsol": -1.03, "RPBE": -0.84}, {"member": "O", "r²SCAN": -1.34, "PBEsol": -1.32, "RPBE": -1.13}, {"member": "Mg", "r²SCAN": -1.03, "PBEsol": -1.07, "RPBE": -0.88}, {"member": "Al", "r²SCAN": -0.18, "PBEsol": -0.25, "RPBE": -0.08}, {"member": "Si", "r²SCAN": -0.34, "PBEsol": -0.33, "RPBE": -0.31}, {"member": "P", "r²SCAN": -0.81, "PBEsol": -0.74, "RPBE": -0.69}, {"member": "S", "r²SCAN": -1.09, "PBEsol": -0.98, "RPBE": -0.9}, {"member": "Cl", "r²SCAN": -1.4, "PBEsol": -1.22, "RPBE": -1.19}, {"member": "Ti", "r²SCAN": -0.86, "PBEsol": -0.82, "RPBE": -0.65}, {"member": "Mn", "r²SCAN": -0.6, "PBEsol": -0.41, "RPBE": -0.39}, {"member": "Co", "r²SCAN": -0.12}, {"member": "Ni", "r²SCAN": 0.01, "PBEsol": 0.01, "RPBE": 0.0}, {"member": "Zn", "r²SCAN": -0.21, "PBEsol": -0.23, "RPBE": -0.2}, {"member": "Zr", "r²SCAN": -1.86, "PBEsol": -1.83, "RPBE": -1.5}, {"member": "Ru", "r²SCAN": -0.28, "PBEsol": -0.18, "RPBE": -0.01}, {"member": "Pd", "r²SCAN": -0.5, "PBEsol": -0.49, "RPBE": -0.36}, {"member": "Ag", "r²SCAN": -0.89, "PBEsol": -0.86, "RPBE": -0.75}, {"member": "In", "r²SCAN": -1.2, "PBEsol": -1.22, "RPBE": -1.02}, {"member": "Ta", "r²SCAN": -1.1, "PBEsol": -1.09, "RPBE": -0.78}], "agreement": {"margin": 0.05, "PBEsol against r²SCAN": {"on_each_member's_sign": {"agree": 19, "disagree": 0, "too_close_to_tell": 1}, "on_each_pair's_order": {"agree": 169, "disagree": 4, "too_close_to_tell": 17}, "mean_difference": 0.037, "mean_absolute_difference_as_percent_of_the_mean_size": 6.5, "mean_absolute_difference_in_changes_between_members_as_percent_of_their_mean_size": 12.7}, "RPBE against r²SCAN": {"on_each_member's_sign": {"agree": 18, "disagree": 0, "too_close_to_tell": 2}, "on_each_pair's_order": {"agree": 169, "disagree": 3, "too_close_to_tell": 18}, "mean_difference": 0.17, "mean_absolute_difference_as_percent_of_the_mean_size": 21.3, "mean_absolute_difference_in_changes_between_members_as_percent_of_their_mean_size": 20.3}}}, {"quantity": "change in the ideal work of separation, in eV for each guest, when the boundary is parted into two free faces, with the guest in its lowest form on or just under either face", "methods_and_checks": [{"for": ["H", "C", "N", "O", "Mg", "Al", "Si", "P", "S", "Cl", "Ti", "Ni", "Zn", "Zr", "Ru", "Pd", "Ag", "In", "Ta"], "about": "r²SCAN relaxations, from a learned potential's search, with the other methods as single points on those structures, scaled to their own lattices. They're at 0 K, with one guest in a small periodic cell. In our tests on 14 cases in metals, twice the area moved the lowest segregation energy by 0.04 eV on average (6% of the mean size, and at most 0.20 eV), and the change in the work of separation by 0.05 eV on average (5% of the mean size, and at most 0.39 eV). Harder searches on other potentials found a form over 0.05 eV lower, in the bulk or at the boundary, in none of 40 random cases, and on the faces in 1 of 40. This sort passed its lab check, of the sign of a guest's effect on cohesion in metals. Most of those measurements are loose, and the size of the change is unchecked."}, {"for": ["Mn", "Co"], "about": "r²SCAN relaxations, from a learned potential's search, with the other methods as single points on those structures, scaled to their own lattices. They're at 0 K, with one guest in a small periodic cell. In our tests on 14 cases in metals, twice the area moved the lowest segregation energy by 0.04 eV on average (6% of the mean size, and at most 0.20 eV), and the change in the work of separation by 0.05 eV on average (5% of the mean size, and at most 0.39 eV). Harder searches on other potentials found a form over 0.05 eV lower, in the bulk or at the boundary, in none of 40 random cases, and on the faces in 1 of 40. This sort passed its lab check, of the sign of a guest's effect on cohesion in metals. Most of those measurements are loose, and the size of the change is unchecked."}], "members": [{"member": "H", "r²SCAN": -0.43, "PBEsol": -0.35, "RPBE": -0.35}, {"member": "C", "r²SCAN": -0.12, "PBEsol": -0.12, "RPBE": -0.16}, {"member": "N", "r²SCAN": -0.54, "PBEsol": -0.61, "RPBE": -0.57}, {"member": "O", "r²SCAN": -0.94, "PBEsol": -1.07, "RPBE": -0.94}, {"member": "Mg", "r²SCAN": 0.11, "PBEsol": 0.07, "RPBE": 0.33}, {"member": "Al", "r²SCAN": 0.1, "PBEsol": 0.14, "RPBE": 0.12}, {"member": "Si", "r²SCAN": -0.11, "PBEsol": -0.04, "RPBE": 0.04}, {"member": "P", "r²SCAN": -0.81, "PBEsol": -0.71, "RPBE": -0.64}, {"member": "S", "r²SCAN": -1.7, "PBEsol": -1.58, "RPBE": -1.57}, {"member": "Cl", "r²SCAN": -2.83, "PBEsol": -2.76, "RPBE": -2.59}, {"member": "Ti", "r²SCAN": 0.62, "PBEsol": 0.58, "RPBE": 0.41}, {"member": "Mn", "r²SCAN": 0.4, "PBEsol": 0.5, "RPBE": 0.46}, {"member": "Co", "r²SCAN": 0.14}, {"member": "Ni", "r²SCAN": -0.01, "PBEsol": -0.01, "RPBE": -0.01}, {"member": "Zn", "r²SCAN": -0.12, "PBEsol": -0.13, "RPBE": -0.08}, {"member": "Zr", "r²SCAN": 1.29, "PBEsol": 1.31, "RPBE": 1.3}, {"member": "Ru", "r²SCAN": 0.24, "PBEsol": 0.15, "RPBE": -0.01}, {"member": "Pd", "r²SCAN": 0.36, "PBEsol": 0.38, "RPBE": 0.28}, {"member": "Ag", "r²SCAN": 0.03, "PBEsol": 0.08, "RPBE": -0.02}, {"member": "In", "r²SCAN": -0.14, "PBEsol": -0.1, "RPBE": -0.08}, {"member": "Ta", "r²SCAN": 0.76, "PBEsol": 0.76, "RPBE": 0.46}], "agreement": {"margin": 0.05, "PBEsol against r²SCAN": {"on_each_member's_sign": {"agree": 17, "disagree": 0, "too_close_to_tell": 3}, "on_each_pair's_order": {"agree": 178, "disagree": 0, "too_close_to_tell": 12}, "mean_difference": 0.0165, "mean_absolute_difference_as_percent_of_the_mean_size": 9.3, "mean_absolute_difference_in_changes_between_members_as_percent_of_their_mean_size": 8.2}, "RPBE against r²SCAN": {"on_each_member's_sign": {"agree": 16, "disagree": 0, "too_close_to_tell": 4}, "on_each_pair's_order": {"agree": 170, "disagree": 3, "too_close_to_tell": 17}, "mean_difference": 0.011, "mean_absolute_difference_as_percent_of_the_mean_size": 18.4, "mean_absolute_difference_in_changes_between_members_as_percent_of_their_mean_size": 17.4}}}]}